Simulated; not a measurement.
{"property": "binding of a point defect to a dislocation", "host": "Ru", "host_structure": "hcp", "dislocation": "prismatic ⟨a⟩ edge dislocation", "burgers_vector": "1/3⟨11-20⟩, 2.69 Å long", "line": "[0001]", "glide_plane": "{1-100}", "defect": "P in place of Ru", "series": ["Substitutes for Ru, and its vacancy, at the prismatic ⟨a⟩ edge dislocation in Ru, by defect", "P in place of Ru at the dislocations of Ru, by dislocation", "Substitutional P at the prismatic ⟨a⟩ edge dislocation in hcp elements, by host"], "definition": "The defect's energy in the perfect crystal less that at its best place found at the core, each over the same cell without it, so that a positive value means attraction. The defect is defined by the atoms added and removed, and may take any shape.", "cell": "A periodic cell of 648 atoms, 8.5 Å long along the line, has two straight dislocations of opposite sign. Each lies 21 Å from the nearest other, and the cell was strained to cancel its mean normal stresses across the line, which leaves shear stresses of up to 0.3 GPa. Like dislocations repeat every 37 Å on a glide plane, which makes a split or spread core narrower than a lone one. One dislocation takes the defect.", "method": "Plane-wave PAW DFT in our DFT code, at 0 K, with no vibrations or spin–orbit coupling. Every run has a cutoff of 330 eV (the middle of its fade, and below the program's default for many elements), with our DFT code's larger frozen core for Ru, and Gaussian smearing of 0.25 eV. PBEsol relaxed the structures, at its own lattice. The values in r²SCAN and RPBE are single points on those, scaled to each one's own volume. Each supercell's energy follows our DFT code's search for lower electronic states, magnetic ones included. The reference is a perfect supercell of 256 atoms with the same length along the line. Forces are under 0.02 eV/Å, with the atoms over 11 Å across the line from the defect held, on a 1×1×2 k-mesh that is shifted by a quarter step. Half-shifted meshes of 2×2×7 and 3×3×7 in the two cells, run from the same moments with no new search, change PBEsol's binding by +0.03 eV, which is added to each method's value. They also decide between places within 0.08 eV.", "search": "At the core the learned potential PET-MAD made 47 relaxations, from unlike sites and from random leaps. DFT relaxed 5 structures: the lowest of those and some sites picked for their strain or bonding. The perfect crystal was searched likewise, with 1 in DFT.", "known_errors": "This kind of calculation narrowly missed its check against measurements. r²SCAN gave 9 of 13 bindings within a factor of 1.5 (median error 18%), while H in Al, N in Fe, O in Ta and Ag in Al were 36 to 70% too weak. Differences between like cases had 13 of 16 signs right, but a median error of 53%, where 50% was allowed. That covers only the hosts Al, Fe, Ni, Cu, Ag, Ta and W. In a test with embedded-atom potentials, this cell bound a vacancy 27% more strongly in Mg and 57% more strongly in Zr than a cell over twice as wide. In 5 DFT repeats, a line at least half as long again changed the binding by 0.015 eV (3%) on average. In 11 random cases, a search twice as wide and from another seed changed none by over 0.03 eV (3%). On nine bindings in Al, Cu, Mo and W, eight of them in smaller cells, r²SCAN in VASP differed by 0.012 eV (2%) on average, and by at most 0.035 eV (9%). On 27 in Al, Nb and Ta it differed by 0.029 eV (4%) on average, and most for Fe, whose moments differed too: by 0.12 eV (14%) in Ta, and by 0.23 eV in Nb, where our DFT code found no binding. In 58 tests of r²SCAN, PBEsol and RPBE on small cells, these settings gave forces within 0.5% of those at 600 eV with the default cores.", "binding_energy_eV": {"PBEsol": 2.27, "r²SCAN": 2.27, "RPBE": 2.14}, "agreement": "All find attraction. They span 0.13 eV, or 6% of their mean size.", "by_place": {"about": "PBEsol's binding at each unlike place that it relaxed, on the relaxations' mesh, plus the finer meshes' change of the best place's binding. So the other rows can be 0.1 eV off.", "columns": ["x from the core's middle (Å)", "y", "the clean site's volume (% over the crystal's)", "nearest atoms", "binding (eV)"], "rows": [[0.4, -0.7, 3.6, "9 Ru at 2.30–2.58 Å", 2.27], [0.5, 2.4, 11.1, "5 Ru at 2.22–2.42 Å", 2.06], [-0.9, 1.4, 21.2, "7 Ru at 2.44–2.78 Å", 1.16], [0.5, -3.8, -5.0, "12 Ru at 2.52–2.78 Å", 0.44], [16.1, 0.2, 0.0, "12 Ru at 2.60–2.73 Å", 0.02, "between the dislocations"]]}, "structures_in_PBEsol": {"about": "Of the main states. Atoms are given in Å from the guest, with z along the line, and at the core y normal to {1-100}. The crystal's nearest neighbours are 2.66 Å apart. A Löwdin charge depends on its basis, and suits only a comparison of the two places.", "clean_core": {"atoms_unlike_the_crystal's_by_common_neighbour_analysis_in_4.25_ang_of_line": {"bcc": 1, "other": 9}}, "at_the_core": {"ang_from_the_core's_middle": 0.8, "side": "the extra half-plane's (compressed)", "clean_site's_Voronoi_volume_percent_over_the_crystal's": 3.6, "nearest_atoms": "9 Ru at 2.30–2.58 Å", "ang_off_its_site": 0.28, "host_atoms_that_moved_over_0.3_bonds": 0, "Lowdin_charge_e": -0.05, "moment_added_to_the_cell_muB": 0.0, "atoms": ["P 0.00 0.00 0.00", "Ru -2.28 0.29 0.00", "Ru 2.30 0.33 0.00", "Ru 0.12 2.43 0.00", "Ru 1.27 -2.19 0.00", "Ru -1.26 -2.23 0.00", "Ru 1.22 -0.64 -2.16", "Ru 1.22 -0.64 2.16", "Ru -1.23 -0.69 -2.16", "Ru -1.23 -0.69 2.17", "Ru -1.67 1.87 -2.18", "Ru -1.67 1.87 2.19", "Ru 1.88 1.87 -2.14", "Ru 1.88 1.87 2.15", "Ru 0.01 -3.00 -2.13", "Ru 0.01 -3.00 2.14"]}, "in_the_perfect_crystal": {"nearest_atoms": "12 Ru at 2.61–2.70 Å", "ang_off_its_site": 0.01, "host_atoms_that_moved_over_0.3_bonds": 0, "Lowdin_charge_e": -0.14, "moment_added_to_the_cell_muB": 0.0, "atoms": ["P 0.00 0.00 0.00", "Ru -1.33 -0.77 2.12", "Ru -1.33 -0.77 -2.12", "Ru 0.01 1.54 2.12", "Ru 1.34 -0.77 2.12", "Ru 0.01 1.54 -2.13", "Ru 1.34 -0.77 -2.13", "Ru -1.36 2.33 0.00", "Ru -2.70 0.01 -0.01", "Ru 1.36 2.33 0.00", "Ru 2.70 0.01 0.00", "Ru -1.34 -2.35 0.00", "Ru 1.34 -2.35 0.00", "Ru -2.68 1.56 2.13", "Ru 0.01 -3.11 2.13", "Ru -2.69 1.56 -2.14", "Ru 0.01 -3.11 -2.14", "Ru 2.70 1.56 2.13", "Ru 2.70 1.56 -2.14"]}}, "run_times": ["PBEsol relaxation of the host alone in the dipole's cell, with a search for lower electronic states, in our DFT code (648 atoms): 195 s on one H200.", "a search of a defect's sites and shapes, with the learned potential PET-MAD, 2 runs (256 to 648 atoms): 168 to 192 s each on 16 vCPUs (AMD EPYC, Intel Xeon).", "PBEsol relaxation of the defect in the dipole's cell, with a search for lower electronic states, in our DFT code, 3 runs (648 atoms): 149 to 170 s each on one H100.", "PBEsol relaxation of the defect in the dipole's cell, with a search for lower electronic states, in our DFT code, 2 runs (648 atoms): 150 to 171 s each on one H200.", "PBEsol single point of the host alone in the dipole's cell, on a finer mesh, in our DFT code (648 atoms): 81 s on one H200.", "PBEsol single point of the defect in the dipole's cell, on a finer mesh, in our DFT code (648 atoms): 95 s on one H100.", "r²SCAN single point of the defect in the dipole's cell, with a search for lower electronic states, in our DFT code (648 atoms): 279 s on one H100.", "r²SCAN single point of the host alone in the dipole's cell, with a search for lower electronic states, in our DFT code (648 atoms): 259 s on one H200.", "RPBE single point of the defect in the dipole's cell, with a search for lower electronic states, in our DFT code (648 atoms): 136 s on one H200.", "RPBE single point of the host alone in the dipole's cell, with a search for lower electronic states, in our DFT code (648 atoms): 136 s on one H200.", "PBEsol relaxation of the host alone in the perfect supercell, with a search for lower electronic states, in our DFT code (256 atoms): 602 s on 16 vCPUs (AMD EPYC).", "PBEsol relaxation of the defect in the perfect supercell, with a search for lower electronic states, in our DFT code (256 atoms): 1,104 s on 16 vCPUs (AMD EPYC).", "PBEsol single point of the host alone in the perfect supercell, on a finer mesh, in our DFT code (256 atoms): 25 s on one H200.", "PBEsol single point of the defect in the perfect supercell, on a finer mesh, in our DFT code (256 atoms): 24 s on one H200.", "r²SCAN single point of the defect in the perfect supercell, with a search for lower electronic states, in our DFT code (256 atoms): 2,114 s on 16 vCPUs (AMD EPYC).", "r²SCAN single point of the host alone in the perfect supercell, with a search for lower electronic states, in our DFT code (256 atoms): 907 s on 16 vCPUs (AMD EPYC).", "RPBE single point of the defect in the perfect supercell, with a search for lower electronic states, in our DFT code (256 atoms): 1,412 s on 16 vCPUs (AMD EPYC).", "RPBE single point of the host alone in the perfect supercell, with a search for lower electronic states, in our DFT code (256 atoms): 582 s on 16 vCPUs (AMD EPYC)."]}